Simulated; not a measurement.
{"series": "Pairs of a vacancy of Mg with a defect on a site of O in rock-salt MgO, at the charge -1", "what_changes": "the partner", "about": "These values are gathered from the members' own records, and the series may have further members that aren't given here. A pair of members is compared in the methods that have both. The methods disagree on it if two put it in opposite orders, each by more than any stated margin, and it's otherwise too close to tell if one is within that margin. Signs are counted likewise. A percentage is null where the mean size is within the margin. Agreement between methods doesn't show that they're right.", "quantities": [{"quantity": "the relaxation volume with the Fermi level tied to the valence band's edge, in Å³", "methods_and_checks": ["Plane-wave PAW DFT, from supercells' stresses, with each method on its own lattice. Against measurements, and as a share of their mean size, HSE06 missed the volumes of 12 dopants in Si, Ge, GaAs and diamond by 20% on average, the pressure shifts of 16 levels in Si, Ge, GaAs and InP by 19%, and the traceless dipoles of 6 defects in Si and diamond by 26%, with every clear sign right. Most of those levels' shifts are largely the band's own. No other host was checked, and so no oxide or nitride."], "members": [{"member": "F on a site of O", "HSE06": 2.7, "DD-r²SCAN": 2.4, "r²SCAN": 2.2, "HSEsol": 2.4}, {"member": "N on a site of O", "HSE06": 5.1, "DD-r²SCAN": 5.1, "r²SCAN": 4.5}, {"member": "a vacancy of O", "HSE06": 3.5, "DD-r²SCAN": 3.3, "r²SCAN": 3.1}], "agreement": {"margin": 0.7, "all methods": {"on_each_member's_sign": {"agree": 3, "disagree": 0}, "on_each_pair's_order": {"agree": 3, "disagree": 0}}, "DD-r²SCAN against HSE06": {"on_each_member's_sign": {"agree": 3, "disagree": 0}, "on_each_pair's_order": {"agree": 3, "disagree": 0}, "mean_difference": -0.167, "mean_absolute_difference_as_percent_of_the_mean_size": 4.4, "mean_absolute_difference_in_changes_between_members_as_percent_of_their_mean_size": 12.5}, "r²SCAN against HSE06": {"on_each_member's_sign": {"agree": 3, "disagree": 0}, "on_each_pair's_order": {"agree": 3, "disagree": 0}, "mean_difference": -0.5, "mean_absolute_difference_as_percent_of_the_mean_size": 13.3, "mean_absolute_difference_in_changes_between_members_as_percent_of_their_mean_size": 8.3}}}]}